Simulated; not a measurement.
{"series": "Local modes of Si_La in hexagonal La₂O₃, by charge", "what_changes": "the charge", "about": "These values are gathered from the members' own records, and the series may have further members that aren't given here. A pair of members is compared in the methods that have both. The methods disagree on it if two put it in opposite orders, each by more than any stated margin, and it's otherwise too close to tell if one is within that margin. Signs are counted likewise. A percentage is null where the mean size is within the margin. Agreement between methods doesn't show that they're right.", "quantities": [{"quantity": "the harmonic wavenumber of the highest local vibrational mode of the defect's light atoms and their neighbours, in cm⁻¹", "methods_and_checks": ["Plane-wave PAW DFT in VASP, by finite displacements, in cells of 64 to 224 sites. Each method relaxes the defect itself, on one fixed lattice. A mode counts as local only outside the host's phonon bands, so a defect with none may still vibrate faster than one whose mode lies in a gap between them. Another method's value is for the mode that is highest in r²SCAN, though it may not be that method's own highest. It's r²SCAN's value times their ratio, which may be from a smaller cell or fewer k-points. A small v is a vacancy. For modes of heavier atoms, r²SCAN passed a check against 45 measured lines in semiconductors, with none in an oxide. It found no mode for one. Its harmonic values of the rest were 2.0% off on average and 9% at worst, and its changes between defects in one host were 8% off, with the right sign in 269 of the 270 that were over 3%. HSE06 was about 2% off, and PBEsol and RPBE 3 to 4% too low."], "members": [{"member": "-1", "note": "In r²SCAN it lies 22% above the host's phonon bands. The light atom with the largest share is Si (29%), which is nearest to O at 1.73 Å and O at 1.73 Å. Its form may be metastable in r²SCAN.", "r²SCAN": 672.0, "HSE06": 685.0, "PBEsol": 632.0, "RPBE": 642.0}, {"member": "+1", "note": "In r²SCAN it lies 56% above the host's phonon bands. The light atom with the largest share is Si (47%), which is nearest to O at 1.65 Å and O at 1.65 Å.", "r²SCAN": 863.0, "HSE06": 876.0, "PBEsol": 838.0, "RPBE": 838.0}], "agreement": {"margin": 10.0, "all methods": {"on_each_member's_sign": {"agree": 2, "disagree": 0}, "on_each_pair's_order": {"agree": 1, "disagree": 0}}, "HSE06 against r²SCAN": {"on_each_member's_sign": {"agree": 2, "disagree": 0}, "on_each_pair's_order": {"agree": 1, "disagree": 0}, "mean_difference": 13.0, "mean_absolute_difference_as_percent_of_the_mean_size": 1.7, "mean_absolute_difference_in_changes_between_members_as_percent_of_their_mean_size": 0.0}, "PBEsol against r²SCAN": {"on_each_member's_sign": {"agree": 2, "disagree": 0}, "on_each_pair's_order": {"agree": 1, "disagree": 0}, "mean_difference": -32.5, "mean_absolute_difference_as_percent_of_the_mean_size": 4.2, "mean_absolute_difference_in_changes_between_members_as_percent_of_their_mean_size": 7.9}, "RPBE against r²SCAN": {"on_each_member's_sign": {"agree": 2, "disagree": 0}, "on_each_pair's_order": {"agree": 1, "disagree": 0}, "mean_difference": -27.5, "mean_absolute_difference_as_percent_of_the_mean_size": 3.6, "mean_absolute_difference_in_changes_between_members_as_percent_of_their_mean_size": 2.6}}}]}